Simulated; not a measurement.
{"film": "amorphous Ga–Zn oxide (Ga:Zn = 5:1)", "defect": "an oxygen vacancy", "series": "Oxygen vacancies in amorphous Ga–Zn oxide (Ga:Zn = 5:1), from site to site", "method": "Plane-wave PAW DFT in our DFT code, at the one k-point (¼, ¼, ¼) and at the film's own fixed lattice. r²SCAN found the structures, with the middle of a smooth cutoff at 330 eV in the searches and then at 540 eV. HSE06, DD-PBE0 and HISS are single points at those structures, at 510 eV. DD-PBE0 has 1/ε∞ = 0.309 of exact exchange, by the film's calculated ε∞, and HISS is a double range-separated hybrid. An even number of electrons was relaxed without spin, and then tested for a lower magnetic state in r²SCAN, but in the hybrids only at saddles with a narrow gap. \"HSE06, relaxed\" is no single point, but has each structure converged again in HSE06. At each charge DFT relaxed starting structures about the site, and for a full shell that stayed there a learned potential proposed more. The lowest form at the site was taken, which needn't be the lowest in the cell. Where hops were searched, it then settled, step by step, into any lower minimum that it reaches with its electrons kept, either over less than 0.2 eV or, if that minimum is no hop away, by a way no higher than its lowest hop. Values are for the settled form unless they say otherwise. A vacancy lies at that O site of the perfect film which is left over when all O are matched to those by the least movement, so it can move while trapped electrons stay on some of the same metals. An ionised one often settles at another site, and its main level then includes that move. Annealing, which wasn't done, would let an ionised one find lower sites and the glass close up further about it, and so raise its levels. A hop moves an O or H by over 1.5 Å to another site, or changes what an H is bonded to. It keeps any trapped electrons at every minimum and saddle on its way, and in r²SCAN has a barrier back of at least 0.15 eV. Its barrier is r²SCAN's highest saddle over the start, with no zero-point energy or correction for images. Where it has several, those within 0.1 eV of that one were tested too, and some lower ones, as where its prefactor is large. Its rate adds the waiting time over any of them that lengthens the wait by a quarter or more in some method. An untested one may still be the slowest. A rate is along that one way, and counts no time in any minimum but the start. A hop's end may fall further. A single hop may be undone, so these aren't the activation energies of diffusion. Climbing-image nudged elastic bands (NEBs) ran towards the likeliest neighbouring minima. A saddle was sought at each hump, and any that converged was relaxed down both sides, until saddles, or NEBs with no hump, joined the two ends, or a few rounds had run. The lowest hops found are given, with each sort of end in turn. Rates are from harmonic transition-state theory with quantum modes and no thermal expansion, times Skodje and Truhlar's tunnelling factor for a parabolic barrier. A prefactor is one saddle's rate divided by exp(−barrier/kT), so it includes the zero-point energy, which the barrier leaves out. Every method's rate has r²SCAN's prefactor, in which any other mode within 15 cm⁻¹ of zero counts as 15. The modes are the whole cell's, at the lower cutoff. Structures and charges are r²SCAN's. In, Ga and Zn count as bonded to O within 2.65, 2.35 and 2.5 Å, and to H within 2.45, 2.2 and 2.25. A bond to O is broken or made if it passes that by 0.15 Å on both sides. Coordinates are in Å from the O, the vacant site, the H or the middle of two H.", "film's_making": "The film is modelled by 8 cubic, periodic and stoichiometric cells of 174 atoms, with no surface and no hydrogen of their own. A learned potential cooled each from a melt, at 10 K/ps from 1,900 to 700 K, at no pressure. r²SCAN relaxed the cells to zero pressure, though a cube keeps a shear stress of about 1 GPa, and aged them: it put a vacancy (neutral, and +2) or a proton at each O, or a hydride beside each metal atom, relaxed, undid that and relaxed again, and kept any form that was over 0.04 eV lower with no O–O or metal–metal bond. A wider search can still find lower ones. A sputtered or ALD film isn't made so, and its structure may differ.", "known_errors": "At 34 sites r²SCAN's search was repeated with twice the effort and another seed. Of their 50 lowest barriers, 37 stayed within 0.05 eV. The rest moved by a median of 24%, and three several-fold, mostly as the defect began in another form. At the full cutoff and with opposite finite differences, 12 hops' r²SCAN prefactors moved by 0.08 of a decade (root mean square; 20%), but the harmonic approximation itself wasn't tested. Converged again in cells eight times as large, in r²SCAN at the lower cutoff, 61 barriers moved by 0.10 eV (root mean square; 12% of their mean), and most where the defect rearranges the film widely. Nine more had saddles whose filled level lay over r²SCAN's conduction edge or within 0.3 eV of it, and at least four of those ionised. Even with their electrons kept at the defect, the nine fell by 25% on average (17% in HSE06 at those structures), and two by over 75%. At the same structures, 31 r²SCAN barriers differed in VASP by 0.05 eV (root mean square; 6%). Against the RPA at the same structures, 36 barriers of defects with H were on average 12% lower in r²SCAN, and 7 to 8% in HSE06 and DD-PBE0, while HISS's scattered by 12%. For 24 of bare vacancies, the root mean square difference was 5% in HSE06 and DD-PBE0, 10% in r²SCAN and 14% in HISS. ", "lab_check": "We found no measured barrier or rate that is known to be this defect's, so these values are unchecked. Models of films' anneals and transistors' drift that were built on like calculations have missed their tests against measurements.", "cell": {"atoms": "Ga60 Zn12 O102", "side_Å": 12.77, "film's_density_g/cm³": 5.2}, "site": "cell 1, site 151 (Ga2Zn2), an O that was chosen at random, apart from its cell's others", "charges": [{"charge": "+2", "start": {"vacant_O_site_in_the_perfect_film,_which_isn't_the_chosen_one": {"its_metals_(and_how_many_O_each_has)": "Ga at 1.91 Å (5 O), Ga at 1.92 Å (5 O), Ga at 2.00 Å (5 O), Ga at 2.13 Å (5 O)", "Bader_charge_e": -1.34, "electron's_potential_energy_over_the_mean_at_O_eV": 0.07}}, "search": "21 relaxations at neighbouring places, 55 NEBs and 66 saddles", "hops": [{"hop": "the vacancy moves", "saddles_on_the_way": 3, "at_the_highest": "a rearrangement on the way", "film's_change": {"furthest_move": "O by 1.82 Å", "move_over_0.5_Å": "4 O, 2 Ga and 1 Zn", "bonds_broken": "2 Ga–O and 1 Zn–O", "bonds_made": "4 Ga–O and 2 Zn–O"}, "saddle": {"its_unstable_mode_moves_most": "Ga", "moving_O's_metals": "Ga at 1.78 Å (4 O), Ga at 1.80 Å (4 O)", "atoms_within_3.5_Å_of_the_moving_O_xyz": "O 0.00 0.00 0.00; Ga 1.01 -0.42 1.40; Ga -1.78 -0.11 -0.21; O 2.57 0.40 0.74; O -2.29 1.64 -0.22; O -2.01 -0.86 -1.88; Ga 0.94 1.34 -2.39; Ga 2.03 2.16 0.60; O 1.52 -2.19 1.51; O 0.07 -2.96 -0.86; O -2.68 -1.54 0.75; O 0.80 0.26 3.10; O -0.76 1.72 -2.64; O 0.63 2.72 1.67; O 1.80 2.58 -1.21; Ga 1.73 -2.99 -0.17; Ga -1.11 -2.40 -2.24", "imaginary_wavenumber_cm⁻¹": 70}, "end": {"metals_about_the_emptied_site": "Ga3"}, "end_over_the_start_eV": {"r²SCAN": 0.42, "HSE06": 0.45, "DD-PBE0": 0.48, "HISS": 0.61, "HSE06, relaxed": 0.45}, "barrier_eV": {"r²SCAN": 0.71, "HSE06": 0.72, "DD-PBE0": 0.71, "HISS": 0.71}, "barrier's_range_across_methods": {"eV": 0.01, "percent_of_their_mean": 1}, "zero-point_change_eV": -0.01, "other_saddles_that_slow_it": [{"over_r²SCAN's_highest_eV": {"r²SCAN": -0.04, "HSE06": -0.04, "DD-PBE0": -0.04, "HISS": -0.02}, "imaginary_wavenumber_cm⁻¹": 111, "zero-point_change_eV": -0.02, "prefactor_THz": {"100 °C": 13.0, "250 °C": 13.0, "400 °C": 13.0}}], "rates": {"100 °C": {"prefactor_THz": 31.0, "log10_of_the_rate_per_second": {"r²SCAN": 3.6, "HSE06": 3.6, "DD-PBE0": 3.7, "HISS": 3.5}, "range_in_decades": 0.2}, "250 °C": {"prefactor_THz": 33.0, "log10_of_the_rate_per_second": {"r²SCAN": 6.3, "HSE06": 6.3, "DD-PBE0": 6.4, "HISS": 6.3}, "range_in_decades": 0.2}, "400 °C": {"prefactor_THz": 34.0, "log10_of_the_rate_per_second": {"r²SCAN": 7.8, "HSE06": 7.8, "DD-PBE0": 7.9, "HISS": 7.8}, "range_in_decades": 0.1}}, "notes": ["At the saddle, relaxing in HSE06 led to another structure, with a move of 0.8 Å, so that has no value.", "Its rates count the other saddle given too, while the barrier and the prefactor beside them are those of r²SCAN's highest alone. A height over it is from single points at both saddles, as the search left them, with spin tested only at a narrow gap."]}, {"hop": "the vacancy moves", "saddles_on_the_way": 2, "film's_change": {"furthest_move": "O by 1.74 Å", "move_over_0.5_Å": "3 O, 1 Zn and 1 Ga", "bonds_broken": "2 Ga–O and 1 Zn–O", "bonds_made": "3 Ga–O and 3 Zn–O"}, "saddle": {"its_unstable_mode_moves_most": "O", "moving_O's_metals": "Ga at 1.79 Å (4 O), Ga at 1.90 Å (5 O)", "atoms_within_3.5_Å_of_the_moving_O_xyz": "O 0.00 0.00 0.00; Ga 0.70 -0.30 1.62; Ga -0.32 -0.33 -1.84; Ga 2.46 -0.64 -0.69; O -1.25 -1.99 -1.28; O 0.38 -2.12 1.67; O 2.50 -0.08 1.07; O 1.60 -0.22 -2.28; O -0.83 1.40 -2.27; Ga -0.68 -2.81 0.28; O -2.86 0.68 -0.68; Ga -2.50 1.48 0.90; O 2.09 2.43 -0.31; O 0.96 1.09 2.96; O -1.74 1.13 2.68", "imaginary_wavenumber_cm⁻¹": 149}, "end": {"metals_about_the_emptied_site": "Ga2"}, "end_over_the_start_eV": {"r²SCAN": 0.51, "HSE06": 0.55, "DD-PBE0": 0.57, "HISS": 0.71, "HSE06, relaxed": 0.55}, "barrier_eV": {"r²SCAN": 0.82, "HSE06": 0.89, "DD-PBE0": 0.94, "HISS": 1.08, "HSE06, relaxed": 0.89}, "barrier's_range_across_methods": {"eV": 0.26, "percent_of_their_mean": 28}, "zero-point_change_eV": -0.06, "rates": {"100 °C": {"prefactor_THz": 9.2, "log10_of_the_rate_per_second": {"r²SCAN": 1.8, "HSE06": 0.9, "DD-PBE0": 0.3, "HISS": -1.6, "HSE06, relaxed": 0.9}, "range_in_decades": 3.5}, "250 °C": {"prefactor_THz": 6.5, "log10_of_the_rate_per_second": {"r²SCAN": 4.9, "HSE06": 4.2, "DD-PBE0": 3.8, "HISS": 2.4, "HSE06, relaxed": 4.2}, "range_in_decades": 2.5}, "400 °C": {"prefactor_THz": 5.6, "log10_of_the_rate_per_second": {"r²SCAN": 6.6, "HSE06": 6.1, "DD-PBE0": 5.7, "HISS": 4.7, "HSE06, relaxed": 6.0}, "range_in_decades": 1.9}}}, {"hop": "the vacancy moves", "saddles_on_the_way": 2, "film's_change": {"furthest_move": "Ga by 1.69 Å", "move_over_0.5_Å": "2 Ga, 6 O and 3 Zn", "bonds_broken": "3 Ga–O and 2 Zn–O", "bonds_made": "4 Ga–O and 2 Zn–O"}, "saddle": {"its_unstable_mode_moves_most": "O", "moving_O's_metals": "Ga at 1.78 Å (4 O), Ga at 1.78 Å (4 O)", "atoms_within_3.5_Å_of_the_moving_O_xyz": "O 0.00 0.00 0.00; Ga 0.07 -1.35 1.16; Ga 0.44 1.09 -1.34; O 1.03 -0.60 2.60; O 0.03 0.25 -2.93; O 2.32 1.26 -1.46; O 0.86 -2.88 0.42; O -2.23 2.11 0.06; O -1.52 -1.84 2.04; O -0.10 2.83 -1.37; Ga 1.18 1.23 2.69; Ga 3.14 0.75 0.13; O -0.11 2.40 2.31; Ga -2.72 -1.52 -1.35; O 2.13 -1.80 -2.02", "imaginary_wavenumber_cm⁻¹": 112}, "end": {"metals_about_the_emptied_site": "Ga3"}, "end_over_the_start_eV": {"r²SCAN": 0.15, "HSE06": 0.12, "DD-PBE0": 0.09, "HISS": 0.1, "HSE06, relaxed": 0.12}, "barrier_eV": {"r²SCAN": 1.23, "HSE06": 1.2, "DD-PBE0": 1.17, "HISS": 1.12, "HSE06, relaxed": 1.2}, "barrier's_range_across_methods": {"eV": 0.11, "percent_of_their_mean": 9}, "zero-point_change_eV": -0.01, "rates": {"100 °C": {"prefactor_THz": 43.0, "log10_of_the_rate_per_second": {"r²SCAN": -3.0, "HSE06": -2.6, "DD-PBE0": -2.1, "HISS": -1.5, "HSE06, relaxed": -2.6}, "range_in_decades": 1.5}, "250 °C": {"prefactor_THz": 50.0, "log10_of_the_rate_per_second": {"r²SCAN": 1.8, "HSE06": 2.1, "DD-PBE0": 2.4, "HISS": 2.9, "HSE06, relaxed": 2.1}, "range_in_decades": 1.1}, "400 °C": {"prefactor_THz": 53.0, "log10_of_the_rate_per_second": {"r²SCAN": 4.5, "HSE06": 4.7, "DD-PBE0": 5.0, "HISS": 5.3, "HSE06, relaxed": 4.7}, "range_in_decades": 0.8}}}]}, {"charge": "0", "start": {"vacant_O_site_in_the_perfect_film": {"its_metals_(and_how_many_O_each_has)": "Ga at 1.90 Å (5 O), Ga at 1.92 Å (5 O), Zn at 2.01 Å (4 O), Zn at 2.12 Å (5 O)", "Bader_charge_e": -1.32, "electron's_potential_energy_over_the_mean_at_O_eV": -0.09}, "trapped_electrons": {"of_the_highest_filled_level": "Ga with 3 O has 24% (and gains 0.81 e), Zn with 3 O has 17% (and gains 0.37 e)", "closest_of_those_metals": "Ga–Zn at 2.54 Å, against 3.39 in the perfect film"}}, "search": "14 relaxations at neighbouring places, 19 NEBs and 23 saddles", "ionising": "It can give electrons to the conduction band. In r²SCAN the lowest such way found has its top 1.17 eV over the start. That is only an upper bound, and has no rate, since the band lies well over its true edge at this k-point. That way is lower than any hop that was found at this charge, so in r²SCAN it would probably ionise first.", "hops": [{"hop": "the vacancy moves", "saddles_on_the_way": 4, "at_the_highest": "a rearrangement on the way", "film's_change": {"furthest_move": "O by 2.50 Å", "move_over_0.5_Å": "4 O, 1 Zn and 1 Ga", "bonds_broken": "2 Ga–O", "bonds_made": "4 Ga–O and 1 Zn–O"}, "saddle": {"its_unstable_mode_moves_most": "O", "moving_O's_metals": "Ga at 1.89 Å (5 O), Zn at 1.94 Å (4 O), Zn at 2.04 Å (3 O), Ga at 2.17 Å (4 O)", "atoms_within_3.5_Å_of_the_moving_O_xyz": "O 0.00 0.00 0.00; Ga -0.22 -0.89 -1.66; Zn -0.37 1.83 0.52; Zn 0.34 -0.96 1.76; Ga -1.94 -0.67 0.69; O -2.09 -1.10 -1.24; O -0.68 2.21 -1.40; O 1.45 -0.11 -2.31; Ga 0.88 1.64 -2.21; O 0.38 -2.65 -1.42; O -1.15 1.78 2.29; O 1.00 0.31 3.04; O 1.93 -2.09 1.54; Ga 1.58 -3.00 -0.03; O -3.24 0.78 0.70", "imaginary_wavenumber_cm⁻¹": 112}, "end": {"trapped_electrons": {"of_the_highest_filled_level": "Ga with 3 O has 23% (and gains 0.81 e), Zn with 3 O has 19% (and gains 0.40 e)", "closest_of_those_metals": "Ga–Zn at 2.43 Å, against 3.65 in the perfect film"}, "metals_about_the_emptied_site": "Ga2Zn"}, "end_over_the_start_eV": {"r²SCAN": -0.35, "HSE06": -0.31, "DD-PBE0": -0.29, "HISS": -0.18, "HSE06, relaxed": -0.32}, "barrier_eV": {"r²SCAN": 1.32, "HSE06": 1.5, "DD-PBE0": 1.64, "HISS": 1.85, "HSE06, relaxed": 1.51}, "barrier's_range_across_methods": {"eV": 0.53, "percent_of_their_mean": 34}, "zero-point_change_eV": -0.07, "other_saddles_that_slow_it": [{"over_r²SCAN's_highest_eV": {"r²SCAN": -0.07, "HSE06": -0.17, "DD-PBE0": -0.22, "HISS": -0.25}, "imaginary_wavenumber_cm⁻¹": 116, "zero-point_change_eV": -0.06, "prefactor_THz": {"100 °C": 12.0, "250 °C": 8.4, "400 °C": 7.3}}, {"over_r²SCAN's_highest_eV": {"r²SCAN": -0.15, "HSE06": -0.33, "DD-PBE0": -0.43, "HISS": -0.58}, "imaginary_wavenumber_cm⁻¹": 89, "zero-point_change_eV": 0.0, "prefactor_THz": {"100 °C": 1.8, "250 °C": 1.8, "400 °C": 1.8}}], "rates": {"100 °C": {"prefactor_THz": 99.0, "log10_of_the_rate_per_second": {"HSE06": -6.3, "DD-PBE0": -8.1, "HISS": -11.0, "HSE06, relaxed": -6.4}, "range_in_decades": 4.7}, "250 °C": {"prefactor_THz": 73.0, "log10_of_the_rate_per_second": {"HSE06": -0.7, "DD-PBE0": -1.9, "HISS": -4.0, "HSE06, relaxed": -0.7}, "range_in_decades": 3.3}, "400 °C": {"prefactor_THz": 63.0, "log10_of_the_rate_per_second": {"HSE06": 2.3, "DD-PBE0": 1.5, "HISS": -0.1, "HSE06, relaxed": 2.3}, "range_in_decades": 2.4}}, "notes": ["At the saddle, in r²SCAN, the highest filled level lies over the conduction edge or within 0.3 eV of it, so in a larger cell the band may take its electrons.", "Its rates count the other saddles given too, while the barrier and the prefactor beside them are those of r²SCAN's highest alone. A height over it is from single points at both saddles, as the search left them, with spin tested only at a narrow gap. Relaxed HSE06 takes HSE06's."]}], "notes": ["Its first way out only rearranged the O about it, while its electrons stayed on the same two metals. The search went on past such minima, and counted them as its own site."]}], "note_on_the_runs": "A run of rough relaxations has up to four, with the time of all and the steps of the longest.", "run_times": ["rough r²SCAN relaxations of a search, in our DFT code, 12 runs (173 atoms): 189 to 1,547 s each on 4 vCPUs (AMD EPYC, Intel Xeon).", "rough r²SCAN bands, with their saddles and descents, in our DFT code, 49 runs (173 atoms): 197 to 6,249 s each on 4 vCPUs (AMD EPYC, Intel Xeon).", "rough r²SCAN bands, with their saddles and descents, in our DFT code, 22 runs (173 atoms): 243 to 1,723 s each on 8 vCPUs (AMD EPYC, AMD EPYC 9755, Intel Xeon).", "r²SCAN saddle search and single point, in our DFT code, 4 runs (173 atoms): 175 to 364 s each on 8 vCPUs (AMD EPYC, Intel Xeon).", "single points in HSE06, DD-PBE0, HISS, with the search for lower states, in our DFT code, 8 runs (173 atoms): 37 to 96 s each on one H100.", "HSE06 saddle search and single point, in our DFT code, 4 runs (173 atoms): 33 to 77 s each on one H100.", "r²SCAN relaxation and single point, in our DFT code, 3 runs (173 atoms): 279 to 442 s each on 8 vCPUs (Intel Xeon).", "HSE06 relaxation and single point, in our DFT code, 4 runs (173 atoms): 23 to 26 s each on one H100.", "the whole cell's rough r²SCAN force constants, by finite differences, in our DFT code, 9 runs (173 atoms): 163 to 212 s each on one H100.", "rough r²SCAN bands, with their saddles and descents, in our DFT code, 3 runs (173 atoms): 13 to 96 s each on one H100.", "r²SCAN saddle search and single point, in our DFT code (173 atoms): 17 s on one H100.", "r²SCAN relaxation and single point, in our DFT code (173 atoms): 14 s on one H100.", "single points in r²SCAN, HSE06, DD-PBE0, HISS, with the search for lower states, in our DFT code, 6 runs (173 atoms): 40 to 108 s each on one H100."]}